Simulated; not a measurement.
{"material": "I4/mmm TiAl₃(001) on F-43m HfPdSn(110)", "family": "metals on semiconductors and insulators", "design": {"substrate": "HfPdSn", "film": "TiAl3", "fit": 1}, "method": "One abrupt interface between two stoichiometric slabs in vacuum, at 0 K, with the film strained to the substrate. Indices are on the axes of each space group's standard setting. Each crystal was relaxed beforehand in r²SCAN+rVV10 in VASP. The learned potential PET-MAD ranked its faces and endings, and with D3 chose the arrangement, and but for magnetic metals and some other magnets set the film's thinning and inner displacements and each slab's far face, which DFT holds as they are. r²SCAN+rVV10 in our DFT code (PAW, 480 eV, dipole correction) relaxed up to 6 Å on each side of the interface, and the same atoms of each slab alone, for up to three pairs of endings. The values are those of the pair with the highest work of separation less the cost of its two cuts, which is the potential's less what the bare slabs gain in DFT. Band edges are those of the unstrained bulk crystals in HSE06, plus any spin–orbit shift from r²SCAN in VASP, lined up by the atoms' potentials in each slab's middle, and followed to the interface along any field there.", "check_against_measurements": {"summary": "The barriers were compared with published measurements on 249 pairs, whatever face was measured and with a pair's two barriers related by its measured gap, and were 0.45 eV off for electrons and 0.53 for holes (root mean square), with the largest misses on wide gaps. Their differences between two substrates under one metal beat predicting none, though for electrons only narrowly without the gaps of over 5 eV, but those between two metals on one substrate didn't: they were 0.44 eV off against 0.38, though 70% of those measured at 0.2 eV or more had the right sign. The works were compared with those of 62 pairs, mostly from liquid drops on ceramics or glass and then raised by 28% (the median by which the solid metals' calculated surface energies exceed their liquids' measured surface tensions), and were 0.76 J/m² too high on average, most of all on nitrides, SiC and diamond, and their differences were worse than predicting none (1.04 against 0.54 J/m²). The dipole is unchecked. Where two metals' barriers were calculated to differ by 0.65 eV or more, the measured difference was typically a third of that, so a ranking of metals is the calculation's, and may not hold in real contacts. The 25 electron barriers that were calculated at 0.6 eV or less, with 1.5 eV or more for holes, were 0.5 eV too low on average. About a fifth of the library was added after this comparison: most of its magnets, ordered alloys and semimetals, every crystal of over 24 atoms, and those with Pr, Nd or a noble gas. Eleven electron barriers with those metals, seven of them Cr's, were then 0.77 eV off, or 0.43 without Cr on BN, which was 2.2 eV too low. Three more were stopped unfinished.", "properties": {"electron barrier": {"bar": "missed, with an error in a change of substrate of 0.63 eV, against a bar of 0.40 and 1.31 for predicting no change", "least_change_taken_as_resolved": "0.65 eV"}, "hole barrier": {"bar": "missed, with an error in a change of substrate of 0.80 eV, against a bar of 0.40 and 1.71 for predicting no change", "least_change_taken_as_resolved": "0.8 eV"}}, "failed": {"a barrier's change between two metals on one substrate": "an error of 0.44 eV, against a bar of 0.40 and 0.38 for predicting no change", "work of separation": "an error in a change of 1.04 J/m², against a bar of 0.45 and 0.54 for predicting no change"}}, "known_limit": "Against measurements of liquid metals on crystals with a gap, this method's works of separation did worse than predicting no change. They are those of ideal, clean faces, and can be many times the measured ones, above all on diamond, SiC and nitrides. Our DFT code often warns that a k-mesh, which is shifted off Γ, lacks the crystal's symmetry. For 107 bulk crystals with that warning, the HSE06 gaps were within 0.1 eV of VASP's. Its effect on the slabs is untested.", "warnings": ["Nothing tests how far the two crystals would react in time, or whether this interface could be grown. Other faces, endings or oxygen contents can give very different values."], "caution": "Some of these results are doubtful; see the notes after them.", "substrate": {"formula": "HfPdSn", "space_group": "F-43m", "lattice_lengths_A": [6.301, 6.301, 6.301], "face": "(110)", "cells_in_the_ending": 1, "outer_planes_before_relaxing": "HfPdSn, HfPdSn at 2.2 Å", "on_the_relaxed_bare_face": "each element's outermost atom lies at a depth of 0.0 Å for Sn, 0.3 Å for Pd and 0.3 Å for Hf", "hse06_gap_eV": 0.58, "r2scan_rvv10_gap_without_spin_orbit_coupling_eV": 0.48, "spin_orbit_coupling_included": true, "bare_ionisation_energy_eV": 4.68, "bare_electron_affinity_eV": 4.1}, "film": {"formula": "TiAl3", "space_group": "I4/mmm", "lattice_lengths_A": [3.816, 3.816, 8.548], "face": "(001)", "cells_in_the_ending": 1, "outer_planes_before_relaxing": "TiAl, Al₂ at 2.1 Å", "on_the_relaxed_bare_face": "each element's outermost atom lies at a depth of 0.0 Å for Al and 0.1 Å for Ti", "note": "The lattice lengths are the unstrained crystal's, and the bare levels the strained film's.", "bare_work_function_eV": 4.42}, "fit": "6 cells of TiAl₃(001) on 3 of HfPdSn(110), with [100] along [1-1-2], in 84.2 Å² and 162 atoms; the film is strained by +1.1% and −4.7% in the plane and +1.0% along its normal", "values": {"electron_barrier_eV": 0.17, "hole_barrier_eV": 0.42, "work_of_separation_J_per_m2": 3.08, "shortest_distance_across_A": 2.55, "interface_dipole_eV": 0.16}, "standard_errors": {}, "definitions": {"electron_barrier_eV": "The substrate's conduction edge less the Fermi level.", "hole_barrier_eV": "The Fermi level less the substrate's valence edge.", "work_of_separation_J_per_m2": "The energy to part the interface into two relaxed slabs, with the film still strained.", "shortest_distance_across_A": "The shortest distance between an atom of the substrate and one of the film.", "interface_dipole_eV": "How far joining raises the film's levels against the substrate's, from where a common vacuum level puts them."}, "search": ["the learned potential PET-MAD, with D3's dispersion, relaxed 32 placings of 2 pairs of endings, and has a work of separation of 3.02 J/m² for this one", "HfPdSn ends, before relaxing and in one cell of its face, in HfPdSn, HfPdSn at 2.2 Å", "TiAl₃ ends, before relaxing and in one cell of its face, in TiAl, Al₂ at 2.1 Å"], "other_endings": ["in the same DFT with TiAl₃ ending in Al₂, TiAl at 2.1 Å, which ranks 0.33 J/m² behind: electron barrier 0.04 eV, hole barrier 0.54 eV, dipole +0.04 eV and work of separation 2.76 J/m², with a bare work function of 4.18 eV for TiAl₃ and Al–Pd nearest across (its joined cell's furthest atom, of Hf, moved 0.39 Å; less sure, for a field in a slab and states deep in a bare slab's gap)"], "bonding": "shortest distance across 2.55 Å (Al–Pd, the film's atom first); contacts within 1.17 times their covalent radii and 0.7 Å of both atoms' shortest: Al–Pd 3.6 per nm² at 2.55–2.68 Å, Ti–Pd 4.7 per nm² at 2.71–3.18 Å, Ti–Hf 4.7 per nm² at 2.72–3.11 Å, Al–Sn 3.6 per nm² at 2.72–2.84 Å, Ti–Sn 7.1 per nm² at 2.92–3.35 Å, Al–Hf 7.1 per nm² at 2.95–3.32 Å", "structure": {"cell_A": [[4.456, 6.301, 0.0], [-8.911, 6.301, 0.0], [0.0, 0.0, 48.0]], "symbols": "Hf Pd Sn Hf Pd Sn Hf Pd Sn Hf Pd Sn Hf Pd Sn Hf Pd Sn Hf Pd Sn Hf Pd Sn Hf Pd Sn Hf Pd Sn Hf Pd Sn Hf Pd Sn Hf Pd Sn Hf Pd Sn Hf Pd Sn Hf Pd Sn Hf Pd Sn Hf Pd Sn Hf Pd Sn Hf Pd Sn Hf Pd Sn Hf Pd Sn Hf Pd Sn Hf Pd Sn Hf Pd Sn Hf Pd Sn Hf Pd Sn Hf Pd Sn Hf Pd Sn Hf Pd Sn Al Al Ti Al Al Al Ti Al Al Al Ti Al Al Al Ti Al Al Al Ti Al Al Al Ti Al Al Al Ti Al Al Al Ti Al Al Al Ti Al Al Al Ti Al Al Al Ti Al Al Al Ti Al Al Al Ti Al Al Al Ti Al Al Al Ti Al Al Al Ti Al Al Al Ti Al Al Al Ti Al", "substrate_atoms": 90, "positions_from_the_learned_potential_A": [[-2.22, 9.42, 7.66], [0.0, 7.85, 7.63], [-2.23, 6.2, 7.35], [-4.45, 6.3, 9.73], [-6.68, 4.73, 9.8], [-4.46, 9.46, 9.78], [-2.23, 9.45, 12.01], [-4.46, 7.88, 12.01], [-2.23, 6.3, 12.01], [-0.0, 6.3, 14.23], [-2.23, 11.03, 14.23], [-4.46, 9.45, 14.23], [-2.23, 9.45, 16.46], [-4.46, 7.88, 16.46], [-2.23, 6.3, 16.46], [-4.46, 6.3, 18.69], [-2.23, 11.03, 18.69], [-0.0, 9.45, 18.69], [-2.23, 9.45, 20.92], [-0.0, 7.88, 20.92], [-2.23, 6.3, 20.92], [-4.46, 6.29, 23.13], [-2.24, 11.02, 23.14], [-4.46, 9.45, 23.14], [-2.25, 9.48, 25.41], [-4.47, 7.85, 25.31], [-2.2, 6.31, 25.37], [-4.41, 6.26, 27.57], [-2.28, 11.04, 27.68], [-4.48, 9.28, 27.6], [-6.68, 9.42, 7.66], [-4.45, 7.85, 7.63], [-6.68, 6.2, 7.35], [-8.91, 6.3, 9.73], [2.23, 4.73, 9.8], [-0.0, 3.16, 9.78], [2.23, 3.15, 12.01], [-0.0, 1.58, 12.01], [-6.68, 6.3, 12.01], [-4.46, 6.3, 14.23], [2.23, 4.73, 14.23], [-0.0, 3.15, 14.23], [2.23, 3.15, 16.46], [-0.0, 1.58, 16.46], [-6.68, 6.3, 16.46], [0.0, 0.0, 18.69], [2.23, 4.73, 18.69], [-4.46, 9.45, 18.69], [-6.68, 9.45, 20.92], [-4.46, 7.88, 20.92], [-6.68, 6.3, 20.92], [-4.45, 12.59, 23.14], [2.22, 4.72, 23.13], [-0.01, 3.15, 23.14], [2.2, 3.13, 25.37], [-0.02, 1.57, 25.33], [-6.69, 6.27, 25.39], [-4.59, 12.39, 27.44], [2.07, 4.66, 27.59], [0.01, 2.91, 27.75], [-2.22, 3.12, 7.66], [0.0, 1.55, 7.63], [2.23, 6.2, 7.35], [0.0, 6.3, 9.73], [-2.23, 4.73, 9.8], [-4.46, 3.16, 9.78], [-2.23, 3.15, 12.01], [-0.0, 7.88, 12.01], [2.23, 6.3, 12.01], [-4.46, 12.6, 14.23], [-2.23, 4.73, 14.23], [-0.0, 9.45, 14.23], [-2.23, 3.15, 16.46], [-0.0, 7.88, 16.46], [2.23, 6.3, 16.46], [-0.0, 6.3, 18.69], [-2.23, 4.73, 18.69], [-0.0, 3.15, 18.69], [-2.23, 3.15, 20.92], [-0.0, 1.58, 20.92], [2.23, 6.3, 20.92], [0.0, 6.32, 23.13], [-2.22, 4.73, 23.15], [-4.45, 3.18, 23.12], [-2.18, 3.19, 25.4], [-0.0, 7.97, 25.3], [2.19, 6.29, 25.33], [0.09, 6.5, 27.53], [-2.06, 4.82, 27.67], [-4.32, 3.23, 27.59], [-1.2, 4.04, 40.65], [-1.57, 6.67, 40.65], [-0.09, 5.61, 38.57], [-2.69, 5.09, 38.52], [-1.57, 6.67, 36.41], [-1.2, 4.04, 36.39], [-2.69, 5.1, 34.27], [-0.09, 5.62, 34.27], [-1.24, 4.08, 32.19], [-1.57, 6.67, 32.09], [-5.27, 4.54, 29.99], [-2.71, 5.15, 30.07], [-7.14, 8.24, 40.65], [1.4, 4.57, 40.65], [-6.03, 9.81, 38.57], [0.28, 2.99, 38.52], [1.4, 4.56, 36.41], [-7.14, 8.24, 36.39], [0.28, 2.99, 34.27], [-6.02, 9.81, 34.27], [-7.09, 8.2, 32.21], [1.45, 4.59, 32.15], [-2.25, 2.52, 29.81], [0.29, 2.96, 30.45], [-4.17, 6.14, 40.65], [-4.54, 8.77, 40.65], [-3.06, 7.71, 38.57], [-5.66, 7.19, 38.52], [-4.54, 8.77, 36.41], [-4.17, 6.14, 36.39], [-5.65, 7.18, 34.28], [-3.05, 7.72, 34.25], [-4.17, 6.14, 32.16], [-4.52, 8.78, 32.07], [-8.22, 6.78, 30.0], [-5.61, 7.16, 30.08], [1.03, 7.19, 40.65], [-3.8, 3.52, 40.65], [-2.31, 2.46, 38.57], [-0.46, 8.24, 38.52], [-3.8, 3.51, 36.41], [1.03, 7.19, 36.39], [-0.46, 8.24, 34.25], [-2.33, 2.47, 34.26], [1.03, 7.16, 32.09], [-3.79, 3.48, 32.07], [-3.06, 7.76, 29.86], [-0.39, 8.11, 29.97], [-4.91, 11.39, 40.65], [-0.83, 1.42, 40.65], [-8.25, 6.66, 38.57], [2.51, 6.14, 38.52], [-0.83, 1.41, 36.41], [-4.91, 11.39, 36.39], [2.51, 6.14, 34.26], [-8.25, 6.65, 34.27], [-4.91, 11.41, 32.09], [-0.87, 1.39, 32.14], [-0.08, 5.46, 30.01], [2.51, 6.15, 29.73], [-1.94, 9.29, 40.65], [-6.77, 5.62, 40.65], [-5.28, 4.56, 38.57], [-3.43, 10.34, 38.52], [-6.77, 5.62, 36.41], [-1.94, 9.29, 36.39], [-3.42, 10.33, 34.25], [-5.29, 4.55, 34.25], [-1.94, 9.28, 32.05], [-6.76, 5.6, 32.11], [-6.1, 9.78, 29.94], [-3.46, 10.46, 29.95]], "relaxed_positions_A": [[-2.22, 9.42, 7.66], [0.0, 7.85, 7.63], [-2.23, 6.2, 7.35], [-4.45, 6.3, 9.73], [-6.68, 4.73, 9.8], [-4.46, 9.46, 9.78], [-2.23, 9.45, 12.01], [-4.46, 7.88, 12.01], [-2.23, 6.3, 12.01], [0.0, 6.3, 14.23], [-2.23, 11.03, 14.23], [-4.46, 9.45, 14.23], [-2.23, 9.45, 16.46], [-4.46, 7.88, 16.46], [-2.23, 6.3, 16.46], [-4.46, 6.3, 18.69], [-2.23, 11.03, 18.69], [0.0, 9.45, 18.69], [-2.23, 9.45, 20.92], [0.0, 7.88, 20.92], [-2.23, 6.3, 20.92], [-4.45, 6.29, 23.13], [-2.23, 11.02, 23.15], [-4.46, 9.45, 23.14], [-2.24, 9.47, 25.41], [-4.45, 7.84, 25.32], [-2.18, 6.31, 25.38], [-4.38, 6.23, 27.56], [-2.24, 11.03, 27.67], [-4.47, 9.25, 27.62], [-6.68, 9.42, 7.66], [-4.45, 7.85, 7.63], [-6.68, 6.2, 7.35], [-8.91, 6.3, 9.73], [2.23, 4.73, 9.8], [0.0, 3.16, 9.78], [2.23, 3.15, 12.01], [0.0, 1.58, 12.01], [-6.68, 6.3, 12.01], [-4.46, 6.3, 14.23], [2.23, 4.73, 14.23], [0.0, 3.15, 14.23], [2.23, 3.15, 16.46], [0.0, 1.58, 16.46], [-6.68, 6.3, 16.46], [0.0, 0.0, 18.69], [2.23, 4.73, 18.69], [-4.46, 9.45, 18.69], [-6.68, 9.45, 20.92], [-4.46, 7.88, 20.92], [-6.68, 6.3, 20.92], [-4.45, 12.59, 23.14], [2.23, 4.71, 23.14], [0.0, 3.15, 23.14], [2.2, 3.12, 25.38], [0.0, 1.54, 25.34], [-6.68, 6.27, 25.38], [-4.55, 12.35, 27.45], [2.08, 4.67, 27.6], [0.04, 2.86, 27.76], [-2.22, 3.12, 7.66], [0.0, 1.55, 7.63], [2.23, 6.2, 7.35], [0.0, 6.3, 9.73], [-2.23, 4.73, 9.8], [-4.46, 3.16, 9.78], [-2.23, 3.15, 12.01], [0.0, 7.88, 12.01], [2.23, 6.3, 12.01], [-4.46, 12.6, 14.23], [-2.23, 4.73, 14.23], [0.0, 9.45, 14.23], [-2.23, 3.15, 16.46], [0.0, 7.88, 16.46], [2.23, 6.3, 16.46], [0.0, 6.3, 18.69], [-2.23, 4.73, 18.69], [0.0, 3.15, 18.69], [-2.23, 3.15, 20.92], [0.0, 1.58, 20.92], [2.23, 6.3, 20.92], [0.01, 6.32, 23.14], [-2.21, 4.73, 23.16], [-4.44, 3.18, 23.12], [-2.16, 3.18, 25.42], [0.02, 7.95, 25.31], [2.2, 6.29, 25.33], [0.09, 6.44, 27.54], [-2.04, 4.79, 27.68], [-4.33, 3.19, 27.6], [-1.22, 4.06, 40.71], [-1.59, 6.69, 40.71], [-0.1, 5.63, 38.62], [-2.7, 5.11, 38.57], [-1.58, 6.68, 36.47], [-1.21, 4.06, 36.45], [-2.7, 5.12, 34.31], [-0.1, 5.64, 34.33], [-1.25, 4.09, 32.23], [-1.58, 6.7, 32.15], [-5.29, 4.56, 30.03], [-2.72, 5.18, 30.11], [-7.16, 8.26, 40.71], [1.38, 4.58, 40.71], [-6.04, 9.83, 38.62], [0.27, 3.0, 38.57], [1.39, 4.58, 36.47], [-7.16, 8.26, 36.45], [0.27, 3.0, 34.32], [-6.03, 9.84, 34.32], [-7.11, 8.22, 32.24], [1.42, 4.6, 32.2], [-2.27, 2.57, 29.85], [0.28, 2.98, 30.47], [-4.19, 6.16, 40.71], [-4.56, 8.79, 40.71], [-3.07, 7.73, 38.62], [-5.67, 7.21, 38.57], [-4.56, 8.78, 36.47], [-4.18, 6.16, 36.45], [-5.66, 7.21, 34.32], [-3.07, 7.74, 34.3], [-4.19, 6.16, 32.19], [-4.54, 8.8, 32.11], [-8.22, 6.79, 30.04], [-5.62, 7.19, 30.05], [1.01, 7.21, 40.71], [-3.82, 3.53, 40.71], [-2.33, 2.48, 38.62], [-0.47, 8.26, 38.57], [-3.81, 3.53, 36.47], [1.01, 7.21, 36.45], [-0.48, 8.26, 34.3], [-2.34, 2.49, 34.31], [1.02, 7.19, 32.15], [-3.81, 3.51, 32.12], [-3.07, 7.78, 29.89], [-0.4, 8.12, 29.99], [-4.93, 11.41, 40.71], [-0.85, 1.43, 40.71], [-8.27, 6.68, 38.62], [2.5, 6.16, 38.57], [-0.84, 1.43, 36.47], [-4.93, 11.41, 36.45], [2.5, 6.17, 34.3], [-8.26, 6.67, 34.32], [-4.93, 11.43, 32.13], [-0.88, 1.41, 32.18], [-0.08, 5.5, 30.08], [2.52, 6.19, 29.76], [-1.96, 9.31, 40.71], [-6.79, 5.63, 40.71], [-5.3, 4.58, 38.62], [-3.44, 10.36, 38.57], [-6.78, 5.63, 36.47], [-1.96, 9.31, 36.45], [-3.44, 10.35, 34.29], [-5.3, 4.58, 34.3], [-1.96, 9.31, 32.09], [-6.78, 5.61, 32.15], [-6.13, 9.82, 29.95], [-3.47, 10.48, 29.97]], "largest_force_eV_per_A": 0.017}, "notes_on_the_results": {"warnings": ["Alone, the slab of HfPdSn has states deep in its gap, as a face that isn't fully reconstructed does. Its bare levels, the dipole and the work may therefore be far from a real surface's, and so may the line-up where the crystals hardly bond."]}, "run_times": ["structure search with the learned potential PET-MAD and D3 (162 atoms): 191 s on 16 vCPUs (AMD EPYC).", "r²SCAN+rVV10 potentials and edges of a bulk crystal in our DFT code (3 atoms): 12 s on 16 vCPUs (Intel Xeon).", "HSE06 band edges of a bulk crystal in our DFT code (3 atoms): 8 s on 16 vCPUs (AMD EPYC).", "r²SCAN+rVV10 relaxation of a slab in our DFT code, 5 runs (72 to 162 atoms): 52 to 498 s each on 16 vCPUs (AMD EPYC, Intel Xeon).", "r²SCAN+rVV10 single point of a slab in our DFT code, 2 runs (162 atoms): 253 to 449 s each on 60 vCPUs (Intel Xeon).", "r²SCAN+rVV10 single point of a slab in our DFT code, 3 runs (72 to 90 atoms): 41 to 213 s each on 16 vCPUs (AMD EPYC)."]}